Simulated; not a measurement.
{"formula": "RaSO4", "space_group": "Pnma", "property": "orbital make-up of the electronic states", "method": {"name": "r²SCAN, with Löwdin's projections of the states", "program": "our DFT code", "known_error": "In our tests on 61 crystals, our DFT code and VASP agreed within 0.05 eV on a centre and 1 point on a share nine times in ten, but another choice of orbitals often changes a share by 10 to 60% of itself, and typically moves a centre by 0.1 eV, or by 0.3 for an early metal's d and 0.7 for a metal's p."}, "notes": ["Our DFT code projects the states on free atoms' orbitals, made orthogonal by Löwdin's method, and our own script averages over energy, so counts and shares are approximate.", "A shell's centre is the mean energy of the middle 80% of its filled states, over all its element's atoms, and its marks are the means around their 10% and 90% points. Its count includes its share of the bonds, so a formally empty shell has one too.", "What a shell has below the lowest energy that is counted, as in the 2s bands of N, O and F, is left out, so its count can be short.", "Energies are from the valence-band top, and states are counted down to −12 eV. A shell may have gaps between its marks, so its centre is a mean and needn't be a level. Weight in a distant band can pull a mark far out, and the centre too.", "The shares of the highest filled and the lowest empty state are means over any states that are degenerate with them. Those within 0.3 eV can differ, since a flatter band nearby can outweigh that state.", "The empty d shell of Ra is projected on for the shares, and not for the counts.", "The d shell of Ra is wide enough to take in part of the neighbours' states, so its weight in the filled states can be too high.", "The values leave out spin–orbit coupling.", "The remaining notes are on the crystal's structure and ground state.", "Rough estimates, from structures that learned potentials relaxed, put some other structures of this formula higher, and DFT didn't calculate them.", "Nearly all the compounds of Ra from which the hull is built are copies of like elements' compounds, so a missing competing phase is likelier than usual.", "The gap in r²SCAN is typically 20 to 30% too narrow, by our tests."], "caution": "Some of these results are doubtful; see the notes after them.", "structure": {"cell": {"a": 9.169, "b": 5.535, "c": 7.342}, "sites": [["Ra", "4c", 0.1851, 0.25, 0.1588], ["S", "4c", 0.0621, 0.25, 0.6932], ["O", "4c", 0.1781, 0.25, 0.5532], ["O", "4c", 0.415, 0.25, 0.8864], ["O", "8d", 0.0804, 0.0322, 0.811]], "relaxed_in": "r²SCAN", "starting_structure": "a guess, made by putting other elements into another crystal's structure, with its cell estimated from like compounds, by learned potentials and a fit to DFT's volumes"}, "values": {"filled_shells": {"S 3p": {"electrons_per_atom": 1.2, "centre_eV": -5.62, "lower_mark_eV": -6.2, "upper_mark_eV": -4.3}, "O 2p": {"electrons_per_atom": 5.0, "centre_eV": -2.44, "lower_mark_eV": -6.4, "upper_mark_eV": -0.2}}, "shares_within_0.3_eV_of_the_valence_band_top_percent": {"O 2p": 97, "Ra 6d": 1, "the rest": 1}, "shares_within_0.3_eV_of_the_conduction_band_bottom_percent": {"O 2p": 3, "Ra 6d": 2, "the rest": 94}, "shares_of_the_highest_filled_state_percent": {"O 2p": 99, "the rest": 1}, "shares_of_the_lowest_empty_state_percent": {"O 2p": 2, "Ra 6d": 1, "the rest": 96}}, "ground_state": {"method": "r²SCAN", "program": "our DFT code", "energy_above_hull_meV_per_atom": 0, "magnetic_order": "none"}, "notes_on_the_results": {"notes": ["The rest of the states lies in shells that aren't named, such as most elements' outer s, or in no orbital, as between the atoms. At the conduction-band bottom it is so large that the named shells are a poor description. Most metals' empty p shells aren't projected on, so their neighbours' counts and shares take in part of that weight."]}, "run_times": {"this_property": ["Our DFT code, r²SCAN single point with density of states, 2 runs (24 atoms, 60 k-points, 480-point k-mesh for the density of states): 71 to 91 s each on 16 vCPUs (Intel Xeon).", "Of these, the runs added for the analysis of the shells (methods run: r²SCAN) used 24 vCPU-minutes.", "Of these, the runs added for the analysis of the band edges (methods run: r²SCAN) used 19 vCPU-minutes.", "A calculation may also rest on runs that weren't added for it."]}}